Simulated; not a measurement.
{"material": "Pnma Ru₄Si₃(001) on Fm-3m LiF(100)", "family": "metals on semiconductors and insulators", "design": {"substrate": "LiF", "film": "Ru4Si3", "fit": 1}, "method": "One abrupt interface between two stoichiometric slabs in vacuum, at 0 K, with the film strained to the substrate. Indices are on the axes of each space group's standard setting. Each crystal was relaxed beforehand in r²SCAN+rVV10 in VASP. The learned potential PET-MAD ranked its faces and endings, and with D3 chose the arrangement, and but for magnetic metals and some other magnets set the film's thinning and inner displacements and each slab's far face, which DFT holds as they are. r²SCAN+rVV10 in our DFT code (PAW, 480 eV, dipole correction) relaxed up to 6 Å on each side of the interface, and the same atoms of each slab alone, for up to three pairs of endings. The values are those of the pair with the highest work of separation less the cost of its two cuts, which is the potential's less what the bare slabs gain in DFT. Band edges are those of the unstrained bulk crystals in HSE06, plus any spin–orbit shift from r²SCAN in VASP, lined up by the atoms' potentials in each slab's middle, and followed to the interface along any field there.", "check_against_measurements": {"summary": "The barriers were compared with published measurements on 249 pairs, whatever face was measured and with a pair's two barriers related by its measured gap, and were 0.45 eV off for electrons and 0.53 for holes (root mean square), with the largest misses on wide gaps. Their differences between two substrates under one metal beat predicting none, though for electrons only narrowly without the gaps of over 5 eV, but those between two metals on one substrate didn't: they were 0.44 eV off against 0.38, though 70% of those measured at 0.2 eV or more had the right sign. The works were compared with those of 62 pairs, mostly from liquid drops on ceramics or glass and then raised by 28% (the median by which the solid metals' calculated surface energies exceed their liquids' measured surface tensions), and were 0.76 J/m² too high on average, most of all on nitrides, SiC and diamond, and their differences were worse than predicting none (1.04 against 0.54 J/m²). The dipole is unchecked. Where two metals' barriers were calculated to differ by 0.65 eV or more, the measured difference was typically a third of that, so a ranking of metals is the calculation's, and may not hold in real contacts. The 25 electron barriers that were calculated at 0.6 eV or less, with 1.5 eV or more for holes, were 0.5 eV too low on average. About a fifth of the library was added after this comparison: most of its magnets, ordered alloys and semimetals, every crystal of over 24 atoms, and those with Pr, Nd or a noble gas. Eleven electron barriers with those metals, seven of them Cr's, were then 0.77 eV off, or 0.43 without Cr on BN, which was 2.2 eV too low. Three more were stopped unfinished.", "properties": {"electron barrier": {"bar": "missed, with an error in a change of substrate of 0.63 eV, against a bar of 0.40 and 1.31 for predicting no change", "least_change_taken_as_resolved": "0.65 eV"}, "hole barrier": {"bar": "missed, with an error in a change of substrate of 0.80 eV, against a bar of 0.40 and 1.71 for predicting no change", "least_change_taken_as_resolved": "0.8 eV"}}, "failed": {"a barrier's change between two metals on one substrate": "an error of 0.44 eV, against a bar of 0.40 and 0.38 for predicting no change", "work of separation": "an error in a change of 1.04 J/m², against a bar of 0.45 and 0.54 for predicting no change"}}, "known_limit": "Against measurements of liquid metals on crystals with a gap, this method's works of separation did worse than predicting no change. They are those of ideal, clean faces, and can be many times the measured ones, above all on diamond, SiC and nitrides. Our DFT code often warns that a k-mesh, which is shifted off Γ, lacks the crystal's symmetry. For 107 bulk crystals with that warning, the HSE06 gaps were within 0.1 eV of VASP's. Its effect on the slabs is untested.", "warnings": ["Only those faces of Ru₄Si₃ that have small cells were tried, so it may have one of lower energy.", "Nothing tests how far the two crystals would react in time, or whether this interface could be grown. Other faces, endings or oxygen contents can give very different values."], "substrate": {"formula": "LiF", "space_group": "Fm-3m", "lattice_lengths_A": [3.966, 3.966, 3.966], "face": "(100)", "cells_in_the_ending": 1, "outer_planes_before_relaxing": "LiF, LiF at 2.0 Å", "on_the_relaxed_bare_face": "each element's outermost atom lies at a depth of 0.0 Å for F and 0.1 Å for Li", "hse06_gap_eV": 11.85, "r2scan_rvv10_gap_without_spin_orbit_coupling_eV": 10.43, "spin_orbit_coupling_included": false, "bare_ionisation_energy_eV": 9.3, "bare_electron_affinity_eV": -2.55}, "film": {"formula": "Ru4Si3", "space_group": "Pnma", "lattice_lengths_A": [5.172, 4.007, 17.111], "face": "(001)", "cells_in_the_ending": 1, "outer_planes_before_relaxing": "RuSi, RuSi at 1.1 Å, RuSi at 2.4 Å", "on_the_relaxed_bare_face": "each element's outermost atom lies at a depth of 0.0 Å for Si and 0.0 Å for Ru", "note": "The lattice lengths are the unstrained crystal's, and the bare levels the strained film's.", "bare_work_function_eV": 4.66}, "fit": "3 cells of Ru₄Si₃(001) on 8 of LiF(100), with [010] along [001], in 62.9 Å² and 228 atoms; the film is strained by +2.2% and −1.0% in the plane and −0.4% along its normal", "values": {"electron_barrier_eV": 6.11, "hole_barrier_eV": 5.74, "work_of_separation_J_per_m2": 0.4, "shortest_distance_across_A": 2.52, "interface_dipole_eV": 1.1}, "standard_errors": {}, "definitions": {"electron_barrier_eV": "The substrate's conduction edge less the Fermi level.", "hole_barrier_eV": "The Fermi level less the substrate's valence edge.", "work_of_separation_J_per_m2": "The energy to part the interface into two relaxed slabs, with the film still strained.", "shortest_distance_across_A": "The shortest distance between an atom of the substrate and one of the film.", "interface_dipole_eV": "How far joining raises the film's levels against the substrate's, from where a common vacuum level puts them."}, "search": ["the learned potential PET-MAD, with D3's dispersion, relaxed 30 placings of 3 pairs of endings, and has a work of separation of 0.71 J/m² for this one", "LiF ends, before relaxing and in one cell of its face, in LiF, LiF at 2.0 Å", "Ru₄Si₃ ends, before relaxing and in one cell of its face, in RuSi, RuSi at 1.1 Å, RuSi at 2.4 Å"], "other_endings": ["in the same DFT with Ru₄Si₃ ending in RuSi, Ru at 1.0 Å, Si at 1.5 Å, Ru at 2.3 Å, which ranks 0.03 J/m² behind: electron barrier 6.12 eV, hole barrier 5.73 eV, dipole +0.98 eV and work of separation 0.39 J/m², with a bare work function of 4.56 eV for Ru₄Si₃ and Ru–F nearest across (its joined cell's furthest atom, of F, moved 0.33 Å)", "in the same DFT with Ru₄Si₃ ending in RuSi, RuSi at 1.3 Å, RuSi at 2.4 Å, which ranks 0.07 J/m² behind: electron barrier 6.30 eV, hole barrier 5.54 eV, dipole +0.88 eV and work of separation 0.38 J/m², with a bare work function of 4.64 eV for Ru₄Si₃ and Ru–F nearest across (its joined cell's furthest atom, of Ru, moved 0.24 Å)"], "bonding": "shortest distance across 2.52 Å (Ru–F, the film's atom first); contacts within 1.17 times their covalent radii and 0.7 Å of both atoms' shortest: Ru–Li 3.2 per nm² at 3.02–3.09 Å", "structure": {"cell_A": [[2.805, 2.805, 0.0], [-11.219, 11.219, 0.0], [0.0, 0.0, 48.0]], "symbols": "Li F Li F Li F Li F Li F Li F Li F Li F Li F Li F Li F Li F Li F Li F Li F Li F Li F Li F Li F Li F Li F Li F Li F Li F Li F Li F Li F Li F Li F Li F Li F Li F Li F Li F Li F Li F Li F Li F Li F Li F Li F Li F Li F Li F Li F Li F Li F Li F Li F Li F Li F Li F Li F Li F Li F Li F Li F Li F Li F Li F Li F Li F Li F Li F Li F Li F Li F Li F Li F Li F Li F Li F Si Ru Ru Si Ru Ru Si Ru Ru Si Si Ru Ru Si Si Ru Ru Si Ru Ru Si Ru Ru Si Si Ru Ru Si Si Ru Ru Si Ru Ru Si Ru Ru Si Si Ru Ru Si Si Ru Ru Si Ru Ru Si Ru Ru Si Si Ru Ru Si Si Ru Ru Si Ru Ru Si Ru Ru Si Si Ru Ru Si Si Ru Ru Si Ru Ru Si Ru Ru Si Si Ru Ru Si", "substrate_atoms": 144, "positions_from_the_learned_potential_A": [[-5.61, 11.22, 6.98], [-7.01, 9.82, 6.9], [-7.01, 9.82, 8.91], [-8.41, 8.41, 8.92], [-8.41, 8.41, 10.91], [-7.01, 9.82, 10.91], [-7.01, 9.82, 12.9], [-8.41, 8.41, 12.9], [-8.41, 8.41, 14.88], [-7.01, 9.82, 14.88], [-7.01, 9.82, 16.86], [-8.41, 8.41, 16.86], [-8.42, 8.42, 18.83], [-7.0, 9.8, 18.88], [-7.02, 9.83, 20.77], [-8.4, 8.41, 20.93], [-8.45, 8.47, 22.87], [-7.09, 9.92, 23.11], [-8.41, 11.22, 6.98], [-9.81, 9.82, 6.9], [-9.81, 9.82, 8.91], [-8.41, 11.22, 8.92], [-8.41, 11.22, 10.91], [-9.82, 9.82, 10.91], [-9.82, 9.82, 12.9], [-8.41, 11.22, 12.9], [-8.41, 11.22, 14.88], [-9.82, 9.82, 14.88], [-9.82, 9.82, 16.86], [-8.41, 11.22, 16.86], [-8.42, 11.22, 18.82], [-9.8, 9.8, 18.87], [-7.02, 12.63, 20.83], [-8.39, 11.2, 20.84], [-8.48, 11.27, 22.75], [-9.83, 9.84, 22.81], [-2.8, 8.41, 6.98], [-4.2, 7.01, 6.9], [-4.2, 7.01, 8.91], [-5.61, 5.61, 8.92], [-5.61, 5.61, 10.91], [-4.21, 7.01, 10.91], [-4.21, 7.01, 12.9], [-5.61, 5.61, 12.9], [-5.61, 5.61, 14.88], [-4.21, 7.01, 14.88], [-4.21, 7.01, 16.86], [-5.61, 5.61, 16.86], [-5.61, 5.61, 18.82], [-4.21, 7.02, 18.88], [-4.2, 7.01, 20.78], [-5.61, 5.62, 20.96], [-5.57, 5.6, 22.94], [-4.12, 6.96, 23.23], [-5.61, 8.41, 6.98], [-7.01, 7.01, 6.9], [-7.01, 7.01, 8.91], [-5.61, 8.41, 8.92], [-5.61, 8.41, 10.91], [-4.21, 9.82, 10.91], [-4.21, 9.82, 12.9], [-5.61, 8.41, 12.9], [-5.61, 8.41, 14.88], [-7.01, 7.01, 14.88], [-4.21, 9.82, 16.86], [-5.61, 8.41, 16.86], [-5.61, 8.41, 18.82], [-7.0, 7.01, 18.9], [-7.01, 7.01, 20.89], [-5.6, 8.42, 20.95], [-5.63, 8.43, 22.85], [-7.01, 7.03, 22.9], [0.0, 5.61, 6.98], [-1.4, 4.21, 6.9], [-1.4, 4.21, 8.91], [-2.8, 2.8, 8.92], [-2.8, 2.8, 10.91], [-1.4, 4.21, 10.91], [-1.4, 4.21, 12.9], [-2.8, 2.8, 12.9], [-2.8, 2.8, 14.88], [-1.4, 4.21, 14.88], [-1.4, 4.21, 16.86], [-2.8, 2.8, 16.86], [-0.0, 5.61, 18.82], [-1.41, 4.22, 18.86], [-1.41, 4.21, 20.8], [-2.8, 2.81, 20.86], [-2.78, 2.79, 22.83], [-1.37, 4.18, 22.85], [-2.8, 5.61, 6.98], [-4.2, 4.21, 6.9], [-4.2, 4.21, 8.91], [-2.8, 5.61, 8.92], [-2.8, 5.61, 10.91], [-4.21, 4.21, 10.91], [-4.21, 4.21, 12.9], [-2.8, 5.61, 12.9], [-2.8, 5.61, 14.88], [-4.21, 4.21, 14.88], [-4.21, 4.21, 16.86], [-2.8, 5.61, 16.86], [-2.8, 5.61, 18.83], [-4.22, 4.23, 18.88], [-4.21, 4.21, 20.87], [-2.82, 5.64, 20.88], [-2.75, 5.56, 22.8], [-4.18, 4.19, 22.84], [-8.41, 14.02, 6.98], [-9.81, 12.62, 6.9], [-9.81, 12.62, 8.91], [-11.22, 11.22, 8.92], [0.0, 0.0, 10.91], [1.4, 1.4, 10.91], [1.4, 1.4, 12.9], [0.0, 0.0, 12.9], [0.0, 0.0, 14.88], [1.4, 1.4, 14.88], [1.4, 1.4, 16.86], [0.0, 0.0, 16.86], [2.8, 2.81, 18.81], [-9.81, 12.61, 18.85], [-9.82, 12.62, 20.78], [2.8, 2.8, 20.83], [2.8, 2.81, 22.8], [1.38, 1.41, 22.78], [0.0, 2.8, 6.98], [-1.4, 1.4, 6.9], [-1.4, 1.4, 8.91], [0.0, 2.8, 8.92], [0.0, 2.8, 10.91], [-1.4, 1.4, 10.91], [-1.4, 1.4, 12.9], [0.0, 2.8, 12.9], [0.0, 2.8, 14.88], [-1.4, 1.4, 14.88], [-1.4, 1.4, 16.86], [0.0, 2.8, 16.86], [-0.01, 2.8, 18.81], [1.4, 4.21, 18.85], [1.39, 4.2, 20.79], [-0.01, 2.8, 20.8], [-0.01, 2.78, 22.65], [1.4, 4.19, 22.84], [-5.58, 5.81, 41.1], [-3.82, 4.04, 41.0], [-4.78, 7.8, 40.2], [-2.73, 5.77, 39.72], [-5.03, 5.25, 38.87], [-6.89, 7.12, 38.45], [-4.61, 7.64, 37.75], [-2.91, 5.94, 37.23], [-5.63, 5.85, 36.26], [-3.73, 3.95, 36.2], [-3.63, 6.65, 35.01], [-5.41, 8.44, 34.94], [-4.38, 4.6, 33.93], [-6.15, 6.39, 33.86], [-6.06, 9.08, 32.67], [-4.16, 7.19, 32.61], [-6.87, 7.09, 31.65], [-5.15, 5.38, 31.19], [-2.9, 5.93, 30.41], [-4.78, 7.8, 29.94], [-7.0, 7.22, 29.09], [-4.97, 5.19, 28.78], [-6.09, 9.12, 27.84], [-4.11, 7.14, 27.72], [-4.31, 4.52, 26.41], [-6.27, 6.5, 26.64], [-3.55, 6.55, 25.46], [-5.45, 8.49, 25.62], [-1.84, 2.07, 41.1], [-0.08, 0.31, 41.0], [-1.04, 4.06, 40.2], [1.01, 2.03, 39.72], [-1.29, 1.51, 38.87], [-3.15, 3.38, 38.45], [-0.87, 3.9, 37.75], [0.83, 2.2, 37.23], [-1.89, 2.11, 36.26], [0.01, 0.22, 36.2], [0.11, 2.91, 35.01], [-1.67, 4.7, 34.94], [-0.64, 0.86, 33.93], [-2.41, 2.65, 33.86], [-2.32, 5.34, 32.67], [-0.42, 3.45, 32.61], [-3.13, 3.35, 31.65], [-1.41, 1.64, 31.19], [0.84, 2.19, 30.41], [-1.04, 4.07, 29.94], [-3.23, 3.44, 29.05], [-1.26, 1.47, 28.74], [-2.34, 5.37, 27.79], [-0.43, 3.45, 27.71], [-0.54, 0.79, 26.45], [-2.56, 2.77, 26.54], [0.21, 2.84, 25.54], [-1.78, 4.8, 25.48], [-9.32, 9.55, 41.1], [-7.56, 7.78, 41.0], [-8.52, 11.54, 40.2], [-6.47, 9.51, 39.72], [-8.77, 8.99, 38.87], [-10.63, 10.86, 38.45], [-8.35, 11.37, 37.75], [-6.65, 9.68, 37.23], [-9.37, 9.59, 36.26], [-7.47, 7.69, 36.2], [-7.37, 10.39, 35.01], [-9.15, 12.18, 34.94], [-8.12, 8.34, 33.93], [-9.89, 10.12, 33.86], [1.42, 1.6, 32.67], [-7.9, 10.93, 32.61], [-10.61, 10.83, 31.65], [-8.89, 9.12, 31.19], [-6.64, 9.67, 30.41], [-8.51, 11.54, 29.93], [-10.71, 10.94, 29.08], [-8.77, 8.98, 28.73], [1.43, 1.6, 27.82], [-7.89, 10.91, 27.62], [-8.04, 8.25, 26.45], [-10.02, 10.24, 26.49], [-7.18, 10.19, 25.42], [-9.28, 12.31, 25.5]], "relaxed_positions_A": [[-5.61, 11.22, 6.98], [-7.01, 9.82, 6.9], [-7.01, 9.82, 8.91], [-8.41, 8.41, 8.92], [-8.41, 8.41, 10.91], [-7.01, 9.82, 10.91], [-7.01, 9.82, 12.9], [-8.41, 8.41, 12.9], [-8.41, 8.41, 14.88], [-7.01, 9.82, 14.88], [-7.01, 9.82, 16.86], [-8.41, 8.41, 16.86], [-8.41, 8.41, 18.86], [-7.0, 9.81, 18.87], [-7.01, 9.83, 20.84], [-8.4, 8.41, 20.89], [-8.44, 8.46, 22.89], [-7.06, 9.89, 23.08], [-8.41, 11.22, 6.98], [-9.81, 9.82, 6.9], [-9.81, 9.82, 8.91], [-8.41, 11.22, 8.92], [-8.41, 11.22, 10.91], [-9.82, 9.82, 10.91], [-9.82, 9.82, 12.9], [-8.41, 11.22, 12.9], [-8.41, 11.22, 14.88], [-9.82, 9.82, 14.88], [-9.82, 9.82, 16.86], [-8.41, 11.22, 16.86], [-8.41, 11.22, 18.84], [-9.8, 9.8, 18.85], [-7.02, 12.63, 20.84], [-8.39, 11.2, 20.82], [-8.47, 11.27, 22.78], [-9.83, 9.83, 22.77], [-2.8, 8.41, 6.98], [-4.2, 7.01, 6.9], [-4.2, 7.01, 8.91], [-5.61, 5.61, 8.92], [-5.61, 5.61, 10.91], [-4.21, 7.01, 10.91], [-4.21, 7.01, 12.9], [-5.61, 5.61, 12.9], [-5.61, 5.61, 14.88], [-4.21, 7.01, 14.88], [-4.21, 7.01, 16.86], [-5.61, 5.61, 16.86], [-5.61, 5.61, 18.87], [-4.21, 7.02, 18.88], [-4.19, 7.01, 20.86], [-5.61, 5.62, 20.91], [-5.57, 5.6, 22.96], [-4.13, 6.96, 23.12], [-5.61, 8.41, 6.98], [-7.01, 7.01, 6.9], [-7.01, 7.01, 8.91], [-5.61, 8.41, 8.92], [-5.61, 8.41, 10.91], [-4.21, 9.82, 10.91], [-4.21, 9.82, 12.9], [-5.61, 8.41, 12.9], [-5.61, 8.41, 14.88], [-7.01, 7.01, 14.88], [-4.21, 9.82, 16.86], [-5.61, 8.41, 16.86], [-5.6, 8.41, 18.87], [-7.01, 7.01, 18.88], [-7.0, 7.01, 20.9], [-5.6, 8.42, 20.92], [-5.61, 8.43, 22.86], [-7.01, 7.03, 22.85], [0.0, 5.61, 6.98], [-1.4, 4.21, 6.9], [-1.4, 4.21, 8.91], [-2.8, 2.8, 8.92], [-2.8, 2.8, 10.91], [-1.4, 4.21, 10.91], [-1.4, 4.21, 12.9], [-2.8, 2.8, 12.9], [-2.8, 2.8, 14.88], [-1.4, 4.21, 14.88], [-1.4, 4.21, 16.86], [-2.8, 2.8, 16.86], [-0.0, 5.61, 18.84], [-1.41, 4.22, 18.84], [-1.4, 4.21, 20.81], [-2.8, 2.8, 20.8], [-2.77, 2.78, 22.86], [-1.38, 4.18, 22.75], [-2.8, 5.61, 6.98], [-4.2, 4.21, 6.9], [-4.2, 4.21, 8.91], [-2.8, 5.61, 8.92], [-2.8, 5.61, 10.91], [-4.21, 4.21, 10.91], [-4.21, 4.21, 12.9], [-2.8, 5.61, 12.9], [-2.8, 5.61, 14.88], [-4.21, 4.21, 14.88], [-4.21, 4.21, 16.86], [-2.8, 5.61, 16.86], [-2.81, 5.61, 18.85], [-4.22, 4.22, 18.86], [-4.2, 4.2, 20.87], [-2.82, 5.63, 20.84], [-2.75, 5.56, 22.8], [-4.17, 4.19, 22.82], [-8.41, 14.02, 6.98], [-9.81, 12.62, 6.9], [-9.81, 12.62, 8.91], [-11.22, 11.22, 8.92], [0.0, 0.0, 10.91], [1.4, 1.4, 10.91], [1.4, 1.4, 12.9], [0.0, 0.0, 12.9], [0.0, 0.0, 14.88], [1.4, 1.4, 14.88], [1.4, 1.4, 16.86], [0.0, 0.0, 16.86], [2.81, 2.8, 18.84], [-9.81, 12.61, 18.83], [-9.81, 12.62, 20.8], [2.81, 2.8, 20.79], [2.8, 2.81, 22.81], [1.39, 1.42, 22.76], [0.0, 2.8, 6.98], [-1.4, 1.4, 6.9], [-1.4, 1.4, 8.91], [0.0, 2.8, 8.92], [0.0, 2.8, 10.91], [-1.4, 1.4, 10.91], [-1.4, 1.4, 12.9], [0.0, 2.8, 12.9], [0.0, 2.8, 14.88], [-1.4, 1.4, 14.88], [-1.4, 1.4, 16.86], [0.0, 2.8, 16.86], [-0.0, 2.81, 18.83], [1.4, 4.21, 18.83], [1.4, 4.21, 20.81], [0.0, 2.8, 20.77], [-0.0, 2.79, 22.67], [1.41, 4.19, 22.79], [-5.62, 5.81, 41.28], [-3.86, 4.05, 41.18], [-4.81, 7.81, 40.38], [-2.77, 5.77, 39.9], [-5.06, 5.25, 39.05], [-6.93, 7.12, 38.63], [-4.64, 7.64, 37.93], [-2.95, 5.94, 37.41], [-5.66, 5.85, 36.44], [-3.77, 3.96, 36.38], [-3.67, 6.65, 35.19], [-5.45, 8.44, 35.12], [-4.42, 4.6, 34.11], [-6.19, 6.39, 34.04], [-6.09, 9.08, 32.85], [-4.2, 7.19, 32.79], [-6.91, 7.09, 31.83], [-5.19, 5.38, 31.37], [-2.94, 5.93, 30.59], [-4.8, 7.79, 30.11], [-7.03, 7.22, 29.27], [-5.01, 5.2, 28.93], [-6.1, 9.09, 27.96], [-4.14, 7.13, 27.88], [-4.34, 4.52, 26.6], [-6.28, 6.47, 26.73], [-3.57, 6.55, 25.61], [-5.47, 8.46, 25.74], [-1.88, 2.07, 41.28], [-0.12, 0.31, 41.18], [-1.07, 4.07, 40.38], [0.97, 2.03, 39.9], [-1.32, 1.51, 39.05], [-3.19, 3.38, 38.63], [-0.9, 3.9, 37.93], [0.79, 2.2, 37.41], [-1.92, 2.11, 36.44], [-0.03, 0.22, 36.38], [0.07, 2.91, 35.19], [-1.71, 4.7, 35.12], [-0.68, 0.86, 34.11], [-2.45, 2.65, 34.04], [-2.36, 5.34, 32.85], [-0.46, 3.45, 32.79], [-3.17, 3.35, 31.83], [-1.45, 1.64, 31.37], [0.8, 2.19, 30.59], [-1.07, 4.06, 30.12], [-3.27, 3.45, 29.24], [-1.29, 1.47, 28.92], [-2.35, 5.34, 27.93], [-0.44, 3.43, 27.89], [-0.59, 0.78, 26.64], [-2.55, 2.74, 26.67], [0.16, 2.84, 25.68], [-1.76, 4.75, 25.64], [-9.36, 9.55, 41.28], [-7.59, 7.79, 41.18], [-8.55, 11.55, 40.38], [-6.51, 9.51, 39.9], [-8.8, 8.99, 39.05], [-10.67, 10.86, 38.63], [-8.38, 11.38, 37.93], [-6.69, 9.68, 37.41], [-9.4, 9.59, 36.44], [-7.51, 7.7, 36.38], [-7.41, 10.39, 35.19], [-9.19, 12.18, 35.12], [-8.16, 8.34, 34.11], [-9.93, 10.13, 34.04], [1.38, 1.6, 32.85], [-7.94, 10.93, 32.79], [-10.65, 10.83, 31.83], [-8.93, 9.12, 31.37], [-6.68, 9.67, 30.59], [-8.54, 11.53, 30.11], [-10.75, 10.94, 29.27], [-8.79, 8.97, 28.9], [1.41, 1.58, 27.94], [-7.91, 10.89, 27.82], [-8.09, 8.27, 26.65], [-10.01, 10.19, 26.61], [-7.23, 10.21, 25.57], [-9.26, 12.25, 25.65]], "largest_force_eV_per_A": 0.062}, "run_times": ["structure search with the learned potential PET-MAD and D3 (228 atoms): 265 s on 16 vCPUs (AMD EPYC).", "r²SCAN+rVV10 potentials and edges of a bulk crystal in our DFT code (2 atoms): 4 s on 16 vCPUs (AMD EPYC).", "HSE06 band edges of a bulk crystal in our DFT code (2 atoms): 4 s on 16 vCPUs (AMD EPYC).", "r²SCAN+rVV10 relaxation of a slab in our DFT code, 7 runs (84 to 228 atoms): 101 to 807 s each on 16 vCPUs (AMD EPYC, Intel Xeon).", "r²SCAN+rVV10 single point of a slab in our DFT code, 7 runs (84 to 228 atoms): 72 to 465 s each on 16 vCPUs (AMD EPYC)."]}